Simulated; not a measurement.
{"property": "cleavage with guests", "host": "Rh", "host_structure": "fcc", "plane": "(1 1 1)", "guest": "H between sites", "coverage": "31.98 per nm², which is 2 in 1 of the plane's own cells", "series": ["The cleavage of fcc Rh on (1 1 1), with guests between sites, 2 in 1 cell", "The cleavage of fcc Rh on (1 1 1), with H between sites"], "definition": "The guests lie in an ordered sheet at the cut. The work of separation is the energy to part the crystal at a cut, per unit area, and so is the sum of the two new faces' energies. The rigid one moves the two sides apart with no atom relaxed, and the traction is its slope with the opening. The relaxed work's change for each guest is the guest's energy on the new face less that in the crystal, which is the segregation energy in Rice and Wang's theory of embrittlement. A negative one weakens the crystal. The number of guests is fixed, as in a fast fracture, and every cell is neutral. The relaxed work takes them from their lowest form in the crystal to their lowest on a face, and the rigid one parts the crystal as it has relaxed around them. The rigid values are those of one cut. The cut one layer further along, or one that leaves the guests on the other half, can be weaker. Other defects of the same atoms in the crystal, such as a guest on a host atom's site, with that atom pushed out, weren't searched, and may be lower. The z axis is the plane's normal, so a slab's upper face is (1 1 1).", "method": "r²SCAN in VASP 6.6.1 (a patched build), on 7 sites that are 15.4 Å thick, in a cell of 2.69 × 2.69 Å at 60°, with about 12.5 Å of vacuum once they're apart. The learned potential PET-MAD ranked the plane's cuts, of which r²SCAN's lowest was taken, and searched the clean faces for a reconstruction in this cell. It then relaxed the guest from a grid over the faces and from just under them, with the second on either face or in a molecule, and from the crystal's empty spheres near the cut, in 368 relaxations. r²SCAN relaxed the lowest forms, and every value and structure here is DFT's. In the crystal the plane's lattice and the cell's lean were held, and its height relaxed on the coarser mesh, so the traction at no opening isn't quite zero. The guest was given no moment of its own in its relaxations. In the guest's relaxations, the host's own atoms were given moments only on a face whose clean form has some. Proposed forms in which a layer peels off, or a whole dense plane of a clean face slides onto other sites, were left out, since in a metastable crystal they begin another phase. The slab's middle, with 1 of its atoms, was held as in the crystal. The rest was relaxed on 100 k-points, and the energy is on 289 k-points, with Methfessel–Paxton smearing of 0.16 eV and, where its faces differ, a dipole correction. A relaxation had that only if the slab has a gap and its two vacuum levels differ by over 1 eV. The closed cell has the same points in the plane, and its cut was opened by lengthening its third vector, with fewer points along that as it opens, which can move the curve's tail by up to 3% of the work. All values are from plane waves to 600 eV and the PAW datasets Rh_sv_GW and H_GW. Stresses were corrected for the basis's Pulay stress. Moments, parallel on each face, were tried on any d elements among the atoms that lose bonds. A magnetic state is given if it's over 4 meV lower, so where moments are just setting in, a traction can be too high by a few per cent of the peak. PBEsol, RPBE and r²SCAN+rVV10 repeated the key energies, and the traction at r²SCAN's peak, as single points on its structures, strained to their own lattices, but for r²SCAN+rVV10, which is on r²SCAN's. The other functionals had the starting moments of r²SCAN's magnetic states, and tried no others. Bader's charges are from critic2. Neighbours are listed out to 3.28 Å, or to 1.22 times the nearest one's distance if that is more, and gaps are those on the k-mesh. There is no spin–orbit coupling, zero-point motion or temperature.", "known_errors": "On the cases calculated so far, the main method passed its check against published measurements, most of them taken from abstracts or at second hand: against hydrogen's measured heats of adsorption on metals, less those of solution, the sign was right in 16 of 16. The size was off by 27% (0.19 eV) at the median of 16, and typically 1.3 times the measured one, and the order was right in 96% of the pairs whose measurements differ by over 30%. In a few tests, a finer k-mesh, a thicker slab or single points in a second code, our DFT code, moved a guest's change in the relaxed work by about 0.01 eV, or under 1% of its cell's work. A harder search of 9 random cases moved none by over 0.01 eV. Those forms are included, but a face, or a guest on a site, may have a lower one too. The changes in the rigid work and the traction depend far more on the guest's form, and on how it lies to the cut: with N in AlN, two equally low forms give the first as 0.0 and −1.0 eV. ", "doubts": ["Some of these results are doubtful; see the notes after them."], "change_in_the_relaxed_work_eV_per_guest": {"r2SCAN": -0.78, "PBEsol": -0.72, "RPBE": -0.69, "r2SCAN+rVV10": -0.78}, "agreement_on_that_change": "The methods agree on the sign. They span 0.09 eV, or 12% of their mean size.", "change_in_the_relaxed_work_percent": {"r2SCAN": -88.0, "PBEsol": -76.3, "RPBE": -94.0, "r2SCAN+rVV10": -75.4}, "change_in_the_rigid_work_eV_per_guest": {"r2SCAN": -0.37, "PBEsol": -0.36, "RPBE": -0.31, "r2SCAN+rVV10": -0.37}, "change_in_the_peak_traction_percent": {"r2SCAN": -36.6, "PBEsol": -31.6, "RPBE": -31.8, "r2SCAN+rVV10": -34.9}, "agreement_on_the_traction's_change": "The methods agree on the sign. They span 5 percentage points, or 15% of their mean size.", "relaxed_work_of_separation_J_per_m2": {"with_guests": {"r2SCAN": 0.543, "PBEsol": 1.157, "RPBE": 0.219, "r2SCAN+rVV10": 1.303}, "clean": {"r2SCAN": 4.53, "PBEsol": 4.89, "RPBE": 3.64, "r2SCAN+rVV10": 5.3}}, "peak_traction_GPa": {"with_guests": {"r2SCAN": 21.8, "PBEsol": 25.8, "RPBE": 20.2, "r2SCAN+rVV10": 24.0}, "clean": {"r2SCAN": 34.4, "PBEsol": 37.7, "RPBE": 29.6, "r2SCAN+rVV10": 36.9}}, "cut": {"bonds_broken_in_the_cell": "3 Rh–Rh of 2.69 Å", "outermost_atoms": "1 Rh on both faces", "gap_between_its_atomic_planes_ang": 2.19}, "perfect_crystal_r2SCAN": {"space_group": "Fm-3m (225)", "conventional_cell_to_which_the_indices_refer": {"a_ang": 3.8}, "atoms": [{"element": "Rh", "neighbours_ang": "12 Rh at 2.687", "bader_charge_e": 0.0}]}, "guest_in_the_crystal_r2SCAN": {"guests": [{"distance_from_the_cut's_middle_ang": 0.04, "neighbours_ang": "3 Rh at 1.958, 3 Rh at 2.003, 6 H at 2.687, 3 H at 2.848", "bader_charge_e": -0.08}, {"distance_from_the_cut's_middle_ang": 2.43, "neighbours_ang": "3 Rh at 1.958, 3 Rh at 2.003, 6 H at 2.687, 3 H at 2.848", "bader_charge_e": -0.08}], "expansion_along_the_normal_on_the_coarser_mesh_ang": 0.56, "that_on_the_finer_mesh_estimated_from_its_remaining_stress_ang": 0.53, "starts_on_the_coarser_mesh": [{"start": "one of the search's", "ended": "as the one given"}, {"start": "one of the search's", "energy_eV": 0.09, "guests": [{"distance_from_the_cut's_middle_ang": 0.01, "neighbours_ang": "1 Rh at 1.886, 3 Rh at 1.914, 1 Rh at 2.652, 1 Rh at 2.677, 6 H at 2.687, 1 H at 2.699, 2 Rh at 2.719"}, {"distance_from_the_cut's_middle_ang": 2.59, "neighbours_ang": "2 Rh at 1.962, 1 Rh at 1.974, 2 Rh at 1.995, 1 Rh at 2.020, 6 H at 2.687, 1 H at 2.699"}]}, {"start": "a shake of the best", "energy_eV": 0.0}], "structure": {"cell_ang": [[2.687, 0.0, 0.0], [1.344, 2.327, 0.0], [-1.344, 0.776, 15.915]], "atoms_ang": ["Rh 1.317 0.745 1.355", "Rh 2.661 1.521 3.564", "Rh 4.004 2.297 5.752", "Rh 5.348 3.072 7.950", "Rh 6.691 3.848 10.139", "Rh 8.035 4.624 12.347", "Rh 9.378 5.400 14.809", "H 1.317 2.297 16.003", "H 10.722 6.175 13.615"]}}, "guest_on_a_face_r2SCAN": {"guests": [{"face": "upper", "height_over_the_host's_outermost_atom_ang": 0.97, "neighbours_ang": "3 Rh at 1.828, 6 H at 2.687, 3 Rh at 3.250", "bader_charge_e": -0.14}, {"face": "lower", "height_over_the_host's_outermost_atom_ang": 0.97, "neighbours_ang": "3 Rh at 1.828, 6 H at 2.687, 3 Rh at 3.250", "bader_charge_e": -0.14}], "work_function_eV": 5.26, "starts_on_the_coarser_mesh": [{"start": "one of the search's", "ended": "as the one given"}, {"start": "one of the search's", "energy_eV": 0.16, "guests": [{"face": "upper", "height_over_the_host's_outermost_atom_ang": 0.97, "neighbours_ang": "3 Rh at 1.828, 6 H at 2.687, 3 Rh at 3.250"}, {"face": "lower", "height_over_the_host's_outermost_atom_ang": 1.11, "neighbours_ang": "2 Rh at 1.742, 1 Rh at 2.522, 1 Rh at 2.633, 6 H at 2.687"}]}, {"start": "one of the search's", "energy_eV": 0.67, "guests": [{"face": "upper", "height_over_the_host's_outermost_atom_ang": -1.09, "neighbours_ang": "3 Rh at 1.898, 3 Rh at 2.104, 3 H at 2.582, 6 H at 2.687"}, {"face": "upper", "height_over_the_host's_outermost_atom_ang": 0.97, "neighbours_ang": "3 Rh at 1.830, 3 H at 2.582, 6 H at 2.687, 3 Rh at 3.251"}]}, {"start": "a shake of the best", "energy_eV": 0.0}], "structure": {"cell_ang": [[2.687, 0.0, 0.0], [1.344, 2.327, 0.0], [0.0, 0.0, 25.7]], "atoms_ang": ["Rh 1.343 0.776 6.225", "Rh 2.687 1.551 8.449", "Rh 4.030 2.327 10.637", "Rh 5.374 3.103 12.832", "Rh 6.717 3.879 15.027", "Rh 8.061 4.654 17.216", "Rh 9.405 5.430 19.439", "H 1.343 -0.776 20.405", "H 2.687 0.000 5.259"]}}, "clean_slab_r2SCAN": {"work_function_eV": 5.14, "largest_move_from_the_crystal's_sites_ang": 0.05}, "rigid_opening_with_guests_r2SCAN": {"columns": ["opening_ang", "energy_J_per_m2", "traction_GPa"], "rows": ["0 | 0.0 | 0.8", "0.25 | 0.28 | 18.9", "0.45 | 0.697 | 21.8", "0.65 | 1.121 | 20.1", "0.9 | 1.569 | 15.5", "1.4 | 2.138 | 7.83", "2.2 | 2.512 | 2.51", "apart | 2.69 | –"]}, "rigid_opening_clean_r2SCAN": {"columns": ["opening_ang", "energy_J_per_m2", "traction_GPa"], "rows": ["0 | 0.0 | 0.08", "0.25 | 0.462 | 29.1", "0.45 | 1.119 | 34.4", "0.65 | 1.795 | 32.5", "0.9 | 2.538 | 26.6", "1.4 | 3.56 | 14.9", "2.2 | 4.276 | 4.76", "apart | 4.583 | –"]}, "notes_on_the_results": {"doubts": ["The parted crystal is nearly as low as the guests' form in the crystal, or lower. So that form is probably only metastable, and a crack with the guests on its faces, which wasn't searched, may lie lower."]}, "run_times": ["r²SCAN relaxation of the crystal, in VASP (1 atoms): 168 s on 16 vCPUs (AMD EPYC).", "a search of cuts and their faces on the learned potential PET-MAD (7 atoms): 60 s on 16 vCPUs (Intel Xeon).", "r²SCAN relaxation of a slab, in VASP, 5 runs (7 to 9 atoms): 236 to 399 s each on 16 vCPUs (AMD EPYC, Intel Xeon).", "r²SCAN trial of moments, in VASP, 2 runs (7 atoms): 577 to 632 s each on 16 vCPUs (AMD EPYC).", "r²SCAN relaxation of a slab, from a shake, in VASP, 3 runs (7 to 9 atoms): 597 to 2,570 s each on 16 vCPUs (AMD EPYC, Intel Xeon).", "a search of faces in a wider cell on the learned potential PET-MAD (7 atoms): 57 s on 16 vCPUs (Intel Xeon).", "a search of a guest's sites on the learned potential PET-MAD (7 atoms): 85 s on 16 vCPUs (AMD EPYC).", "r²SCAN single point of the closed cell, in VASP, 3 runs (7 to 9 atoms): 285 to 624 s each on 16 vCPUs (AMD EPYC, Intel Xeon).", "r²SCAN single point of a slab, in VASP, 4 runs (7 to 9 atoms): 255 to 1,039 s each on 16 vCPUs (AMD EPYC, Intel Xeon).", "r²SCAN single point of a partly opened cut, in VASP, 12 runs (7 to 9 atoms): 140 to 1,506 s each on 16 vCPUs (AMD EPYC, Intel Xeon).", "PBEsol relaxation of the crystal, in VASP (1 atoms): 27 s on 16 vCPUs (AMD EPYC).", "PBEsol single point of the closed cell, in VASP, 2 runs (7 to 9 atoms): 110 to 653 s each on 16 vCPUs (Intel Xeon).", "PBEsol single point of a slab, in VASP, 4 runs (7 to 9 atoms): 119 to 148 s each on 16 vCPUs (AMD EPYC).", "PBEsol single point of a partly opened cut, in VASP, 2 runs (7 to 9 atoms): 89 to 161 s each on 16 vCPUs (AMD EPYC, Intel Xeon).", "RPBE relaxation of the crystal, in VASP (1 atoms): 35 s on 16 vCPUs (AMD EPYC).", "RPBE single point of the closed cell, in VASP, 2 runs (7 to 9 atoms): 188 to 260 s each on 16 vCPUs (AMD EPYC, Intel Xeon).", "RPBE single point of a slab, in VASP, 4 runs (7 to 9 atoms): 117 to 249 s each on 16 vCPUs (AMD EPYC, Intel Xeon).", "RPBE single point of a partly opened cut, in VASP, 2 runs (7 to 9 atoms): 175 to 1,005 s each on 16 vCPUs (AMD EPYC).", "r²SCAN+rVV10 single point of the closed cell, in VASP, 2 runs (7 to 9 atoms): 315 to 402 s each on 16 vCPUs (AMD EPYC, Intel Xeon).", "r²SCAN+rVV10 single point of a slab, in VASP, 4 runs (7 to 9 atoms): 211 to 436 s each on 16 vCPUs (AMD EPYC, Intel Xeon).", "r²SCAN+rVV10 single point of a partly opened cut, in VASP, 2 runs (7 to 9 atoms): 304 to 345 s each on 16 vCPUs (AMD EPYC).", "a search of a guest's sites in the crystal on the learned potential PET-MAD (7 atoms): 85 s on 16 vCPUs (Intel Xeon).", "r²SCAN relaxation of the crystal with its guest, in VASP, 2 runs (9 atoms): 635 to 1,529 s each on 16 vCPUs (Intel Xeon).", "r²SCAN relaxation of the crystal with its guest, from a shake, in VASP (9 atoms): 2,654 s on 16 vCPUs (AMD EPYC)."]}